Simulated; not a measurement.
{"reaction": "SnH2(CH3)2 + BH3 → SnH3(CH3) + BH2CH3", "what": "Exchange of ligands in the gas: CH3 on Sn changes places with H on the B of BH3.", "about": "One reaction of two uncharged molecules in the gas. The first is a precursor for atomic layer or chemical vapour deposition, a fragment of one or the product of its earlier exchanges, and the other a co-reactant, etchant, by-product or radical that it may meet. Such reactions run where doses overlap, and are only analogues of those on a surface. The reaction was listed by rule, so the same pair may react faster in another way, and its molecules may never have been made. Each is taken as a monomer, though some, such as BH3 and many of Al's, dimerise. Formulas show which atoms are joined, and no multiple bonds.", "method": {"program": "PySCF 2.15.1, in Gaussian basis sets with density fitting. Elements beyond Kr have scalar-relativistic core potentials, and lighter ones no relativity.", "search": "The learned potential OrbMol-v2 searched each molecule's shapes, conformers and spins. It sought the path from random guesses with the bonds half made, and by drawing the free molecules together, and followed each saddle down on both sides. Isomers of one complex are taken to interconvert freely.", "structures": "The lowest few forms of each molecule and the lowest path's saddles were relaxed in ωB97X-D3(BJ), in def2-TZVP with def2-SVP on C and H. So were that path's intermediates, and the reactants' complex and the deepest one where the potential binds them by over 34 kJ/mol, in one whole spin. That functional also gave the harmonic vibrations (by finite differences), the dipoles, the Mayer bond orders and the Hirshfeld charges, whose free atoms are spherical, spin-restricted Hartree–Fock ones.", "energies": "Single points on those structures in def2-TZVPD, with no counterpoise correction. ωB97M-V is the main method, and each molecule has the spin that is lowest in it. Open shells are unrestricted, and so is a singlet saddle, pair's complex or molecule with a partly filled d shell, where ωB97X-D3(BJ) finds that lower. Those states were tested for stability only in that functional, from which the others start. The d⁰ molecules of Cr, Ru and Os were tested too, unless a doubt says otherwise, but are taken as open shells only where all four functionals prefer that by 8 kJ/mol or more, since exact exchange favours it. Other singlet molecules are restricted and untested. r²SCAN has no exact exchange, and usually puts barriers too low. Spin–orbit coupling is left out, but for the levels of free O, OH and halogen atoms, which are from separate first-order PBE0 runs in our DFT code.", "CCSD(T)": "On restricted Hartree–Fock orbitals with a frozen core, in def2-TZVPP, plus MP2's change on going to def2-QZVPP. It isn't extrapolated to a complete basis. Transition metals' outer s and p shells, and the d shells of Ga to Br and In to I, are correlated in these valence bases with no counterpoise correction, which overbinds their saddles and complexes (by up to 26 kJ/mol, or 39%, in a few tests in MP2).", "thermal_terms": "Ideal gases at 1 bar, of rigid rotors with unscaled harmonic vibrations, each in one conformer. The entropy of modes under about 100 cm⁻¹ is damped by Grimme's formula. All the methods share these terms.", "rates": "Transition-state theory from the free reactants over each saddle, with Eckart's tunnelling. That is in series with their meeting, as hard spheres 5 Å across, and with the products' parting, by detailed balance with such a meeting (or for a single product, with its falling apart at kT/h). They're forward rates, in the limit of high pressure, with any complex in a steady state. An error of 10 kJ/mol changes one eightfold at 300 °C. The shared entropies' error can be tenfold too, and isn't in the spread."}, "known_errors": ["Against measurements on small molecules, ωB97M-V missed three of our five marks. Its reaction enthalpies are off by 7 kJ/mol on average (8%) in 27 cases with no transition metal, which passed, and by 20 (24%) in 14 with one, which missed. Its 16 rates of abstraction are off threefold on average, which passed. Its 12 other rates are off twentyfold, and their changes between like cases by 106%, which missed. The worst are its only two of transition metals: Ti(NMe2)4 with NH3 is ten million times too slow, for no known reason, and Fe(CO)4 with H2, which changes spin, 20,000 times too fast. Its 20 activation energies are off by 7 kJ/mol (42%), which missed. In that order CCSD(T), which lacks that Ti case, is off by 6%, 16%, elevenfold, eightfold and 21%. Four more cases have no calculated rate. Nearly all the rates are of silanes and germanes, and none is of Mo, W, Ru, Rh or Ir, nor of an exchange between centres, a silylation, an addition to an oxo or a transfer of O.", "In 47 random cases with a rate, most of them small, a separate search from other random starts gave one over ten times higher in 1 (2%), by 300,000 times, and over ten times lower in 2.", "DFT refines only the potential's lowest saddle for a stage, unless that fails. "], "molecules": {"SnH2(CH3)2": {"spin": "singlet", "reacting_bonds": ["Sn–C 2.13 Å, order 1.03"], "charges_e": ["Sn +0.43"], "dipole_D": 0.81, "symmetry_number": 2}, "BH3": {"spin": "singlet", "reacting_bonds": ["B–H 1.20 Å, order 0.98"], "charges_e": ["B +0.18"], "dipole_D": 0.0, "symmetry_number": 6}, "SnH3(CH3)": {"spin": "singlet", "reacting_bonds": ["Sn–H 1.71 Å, order 0.95"], "charges_e": ["Sn +0.39"], "dipole_D": 0.78, "symmetry_number": 3}, "BH2CH3": {"spin": "singlet", "reacting_bonds": ["B–C 1.56 Å, order 1.16"], "charges_e": ["B +0.18"], "dipole_D": 0.71, "symmetry_number": 1}}, "reaction_enthalpy_at_298_K_kJ_mol": {"ωB97M-V": -34.1, "PW6B95-D3(BJ)": -35.0, "PBE0-D3(BJ)": -36.9, "r²SCAN-D4": -37.5, "CCSD(T)": -24.4, "range": "13.1 kJ/mol, 39% of their mean size", "signs": "agree"}, "of_which_zero_point_kJ_mol": 0.3, "reaction_entropy_at_298_K_J_mol_K": 13.4, "ωB97M-V_reaction_free_energy_at_1_bar_kJ_mol": {"100 °C": -39.3, "200 °C": -40.9, "300 °C": -42.5, "400 °C": -44.2}, "paths": [{"whole_spin": "singlet", "tries": 128, "path": "The lowest found. A lower one may exist.", "stages": [{"saddle_between": "the reactants' complex and the products' complex, by descents on the potential, whose saddle is like this one", "imaginary_mode_cm-1": "294i", "enthalpy_over_the_free_reactants_at_298_K_kJ_mol": {"ωB97M-V": 27.2, "PW6B95-D3(BJ)": 20.4, "PBE0-D3(BJ)": 14.5, "r²SCAN-D4": 16.2, "CCSD(T)": 30.9, "range": "16.4 kJ/mol, 75% of their mean size", "signs": "agree"}, "of_which_zero_point_kJ_mol": 13.6, "entropy_at_298_K_J_mol_K": -145.3, "parting": ["Sn–C 2.23 Å, order 0.70", "B–H 1.21 Å, order 0.83"], "forming": ["Sn–H 2.31 Å, order 0.12", "B–C 2.01 Å, order 0.46"], "other_bonds_between_the_two": ["Sn–B 2.66 Å, order 0.18"], "charge_on_the_first_reactants_atoms_e": 0.24, "structure_Å": "Sn 0.00 0.00 0.00; C 0.85 1.91 -0.34; H 1.17 2.35 0.62; H 1.73 1.80 -0.99; H 0.12 2.57 -0.83; C 0.47 -1.54 -1.54; H 0.35 -1.83 -2.60; H 1.56 -1.51 -1.38; H 0.03 -2.39 -0.99; H 0.94 -0.81 1.20; H -1.63 -0.07 0.49; B -0.53 -0.16 -2.61; H 0.41 0.38 -3.14; H -1.24 -0.85 -3.29; H -1.18 0.58 -1.90"}], "lowest_complexes_found": [{"what": "the reactants' complex", "enthalpy_over_the_free_reactants_at_298_K_kJ_mol": {"ωB97M-V": -65.5, "PW6B95-D3(BJ)": -76.9, "PBE0-D3(BJ)": -85.2, "r²SCAN-D4": -84.6, "range": "19.7 kJ/mol, 25% of their mean size", "signs": "agree"}, "entropy_at_298_K_J_mol_K": -123.8, "parting": ["Sn–C 2.11 Å, order 1.08", "B–H 1.29 Å, order 0.58"], "forming": ["Sn–H 1.92 Å, order 0.36", "B–C 3.44 Å, order 0.00"], "other_bonds_between_the_two": ["Sn–B 2.45 Å, order 0.33", "H–B 1.23 Å, order 0.78"], "charge_on_the_first_reactants_atoms_e": 0.27}]}], "rates": {"°C": [100, 200, 300, 400], "log10_rate_constant_cm3_per_molecule_and_s": {"ωB97M-V": [-17.8, -16.8, -16.2, -15.7], "PW6B95-D3(BJ)": [-16.8, -16.1, -15.5, -15.1], "PBE0-D3(BJ)": [-16.0, -15.4, -15.0, -14.7], "r²SCAN-D4": [-16.2, -15.6, -15.1, -14.8], "CCSD(T)": [-18.3, -17.2, -16.5, -15.9], "range": [2.3, 1.8, 1.5, 1.2]}, "ωB97M-V_log10_chance_per_collision": [-8.6, -7.7, -7.0, -6.6], "ωB97M-V_limited_at_300_°C_by": "a saddle", "ωB97M-V_tunnelling_factor_at_the_highest_saddle": [1.1, 1.0, 1.0, 1.0]}, "run_times": ["search over shapes, conformers and spins, with the learned potential OrbMol-v2, 4 runs (4 to 11 atoms): 12 to 16 s each on 4 vCPUs (AMD EPYC, Intel Xeon).", "ωB97X-D3(BJ) relaxations and vibrations, and single points in four functionals, in PySCF, 4 runs (4 to 11 atoms): 14 to 182 s each on 4 vCPUs (AMD EPYC, Intel Xeon).", "search for a reaction's path, with the learned potential OrbMol-v2, 2 runs (15 atoms): 242 to 250 s each on 16 vCPUs (Intel Xeon).", "ωB97X-D3(BJ) saddle search and vibrations, and single points in four functionals, in PySCF (15 atoms): 363 s on 8 vCPUs (AMD EPYC).", "ωB97X-D3(BJ) relaxation of a complex, its vibrations, and single points in four functionals, in PySCF (15 atoms): 412 s on 8 vCPUs (AMD EPYC).", "CCSD(T) in a triple-zeta basis, and MP2 in that and a quadruple-zeta one, in PySCF (15 atoms): 1,650 s on 16 vCPUs (Intel Xeon).", "CCSD(T) in a triple-zeta basis, and MP2 in that and a quadruple-zeta one, in PySCF (11 atoms): 235 s on 8 vCPUs (AMD EPYC).", "CCSD(T) in a triple-zeta basis, and MP2 in that and a quadruple-zeta one, in PySCF, 3 runs (4 to 8 atoms): 5 to 155 s each on 4 vCPUs (AMD EPYC)."]}